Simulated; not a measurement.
{"material": "C2/c GdNbO₄(010) on Pmc2₁ InGaN₂(010) [wurtzite (10-10)]", "family": "junctions of semiconductors and insulators", "design": {"substrate": "InGaN2", "film": "GdNbO4", "fit": 1}, "method": "One abrupt interface between two stoichiometric slabs in vacuum, at 0 K, with the film strained to the substrate. Indices are on the axes of each space group's standard setting. Each crystal was relaxed beforehand in r²SCAN+rVV10 in VASP. The learned potential PET-MAD ranked its faces and endings, and with D3 chose the arrangement, and but for magnetic metals and some other magnets set the film's thinning and inner displacements and each slab's far face, which DFT holds as they are. r²SCAN+rVV10 in our DFT code (PAW, 480 eV, dipole correction) relaxed up to 6 Å on each side of the interface, and the same atoms of each slab alone, for up to three pairs of endings. The values are those of the pair with the highest work of separation less the cost of its two cuts, which is the potential's less what the bare slabs gain in DFT. Band edges are those of the unstrained bulk crystals in HSE06, plus any spin–orbit shift from r²SCAN in VASP, lined up by the atoms' potentials in each slab's middle, and followed to the interface along any field there.", "check_against_measurements": {"summary": "The valence offsets were compared with published measurements on 103 pairs, whatever face was measured, and the conduction offsets on 40, many of them derived from measured gaps. They were 0.91 and 0.93 eV off (root mean square). Half of the valence offsets were within 0.38 eV, but 19 missed by over 1 eV, and the worst by 3.9 eV. Sorted afterwards, those with a face that is said to be made neutral by a partly filled plane, or with a warning of a field, did no better than predicting no change, and those with a gap of over 6 eV were about 1.2 eV off. The work and the dipole are unchecked. About a fifth of the library was added after this comparison: most of its magnets, ordered alloys and semimetals, every crystal of over 24 atoms, and those with Pr, Nd or a noble gas.", "properties": {"valence offset": {"bar": "missed, with a mean error in a change of 0.92 eV, against a bar of 0.35 and 1.76 for predicting no change", "least_change_taken_as_resolved": "0.95 eV"}, "conduction offset": {"bar": "missed, with a mean error in a change of 0.70 eV, against a bar of 0.35 and 1.42 for predicting no change", "least_change_taken_as_resolved": "0.95 eV"}}}, "warnings": ["The 4f electrons of Gd are held in the core, as for a trivalent atom, by pslibrary's PAW files with an added f projector that was set by agreement with VASP.", "InGaN₂ is a small ordered cell, which stands for a crystal whose mixed atoms are usually disordered. Its gap and band edges may differ from a random one's by a few tenths of an eV.", "Nothing tests whether the two crystals would react, or whether this interface could be grown. Other faces, endings or oxygen contents can give very different values."], "caution": "Some of these results are doubtful; see the notes after them.", "substrate": {"formula": "InGaN2", "space_group": "Pmc2_1", "lattice_lengths_A": [3.341, 5.848, 5.45], "face": "(010)", "cells_in_the_ending": 1, "outer_planes_before_relaxing": "InN, GaN at 1.0 Å, GaN at 2.8 Å", "hse06_gap_eV": 1.59, "r2scan_rvv10_gap_without_spin_orbit_coupling_eV": 0.82, "spin_orbit_coupling_included": true, "bare_ionisation_energy_eV": 5.82, "bare_electron_affinity_eV": 4.23}, "film": {"formula": "GdNbO4", "space_group": "C2/c", "lattice_lengths_A": [7.089, 11.015, 5.095], "face": "(010)", "cells_in_the_ending": 1, "outer_planes_before_relaxing": "O₂, GdNb at 1.0 Å, O₂ at 2.0 Å, O₂ at 2.7 Å", "note": "The lattice lengths are the unstrained crystal's, and the bare levels the strained film's.", "hse06_gap_eV": 5.19, "r2scan_rvv10_gap_without_spin_orbit_coupling_eV": 4.12, "spin_orbit_coupling_included": true, "bare_ionisation_energy_eV": 8.15, "bare_electron_affinity_eV": 2.97}, "fit": "2 cells of GdNbO₄(010) on 3 of InGaN₂(010), with [101] along [001], in 54.6 Å² and 192 atoms; the film is strained by +4.8% and −3.7% in the plane and +0.5% along its normal", "values": {"valence_offset_eV": -2.33, "conduction_offset_eV": 1.26, "work_of_separation_J_per_m2": 1.74, "shortest_distance_across_A": 2.14, "interface_dipole_eV": -0.0, "alignment": "straddling (type I), with the lower conduction edge in InGaN₂ and the higher valence edge in InGaN₂"}, "standard_errors": {"work_of_separation_J_per_m2": 0.01, "valence_offset_eV": 0.03, "conduction_offset_eV": 0.03, "interface_dipole_eV": 0.34, "shortest_distance_across_A": 0.1}, "definitions": {"valence_offset_eV": "The film's valence edge less the substrate's.", "conduction_offset_eV": "The film's conduction edge less the substrate's.", "work_of_separation_J_per_m2": "The energy to part the interface into two relaxed slabs, with the film still strained.", "shortest_distance_across_A": "The shortest distance between an atom of the substrate and one of the film.", "interface_dipole_eV": "How far joining raises the film's levels against the substrate's, from where a common vacuum level puts them.", "standard_errors": "Rough allowances for tied endings, a field in a slab, charge in r²SCAN's bands or a semimetal's gap on the k-mesh. They aren't statistical, and leave out the method's own error."}, "search": ["the learned potential PET-MAD, with D3's dispersion, relaxed 32 placings of 2 pairs of endings, and has a work of separation of 1.66 J/m² for this one", "InGaN₂ ends, before relaxing and in one cell of its face, in InN, GaN at 1.0 Å, GaN at 2.8 Å", "GdNbO₄ ends, before relaxing and in one cell of its face, in O₂, GdNb at 1.0 Å, O₂ at 2.0 Å, O₂ at 2.7 Å", "InGaN₂'s indices are on its ordered cell's axes, and its (010) is the (10-10) face of its parent wurtzite", "the potential has no spin, and was given Y in place of Gd"], "other_endings": ["in the same DFT with InGaN₂ ending in GaN, InN at 1.0 Å, which ranks 0.03 J/m² behind: valence offset −2.27 eV, conduction offset +1.32 eV, dipole −0.68 eV and work of separation 1.76 J/m² (its joined cell's furthest atom, of O, moved 0.55 Å)", "another pair of endings ties with the first, in this ranking or in the potential's alone, so its values could have come first"], "bonding": "shortest distance across 2.14 Å (O–In, the film's atom first); contacts within 1.17 times their covalent radii and 0.7 Å of both atoms' shortest: O–In 7.3 per nm² at 2.14–2.35 Å, Gd–N 5.5 per nm² at 2.38–2.61 Å, Gd–Ga 1.8 per nm² at 3.11 Å", "structure": {"cell_A": [[0.0, 5.45, 0.0], [-10.023, 0.0, 0.0], [0.0, 0.0, 57.6]], "symbols": "In N Ga N N Ga N In In N Ga N N Ga N In In N Ga N N Ga N In In N Ga N N Ga N In In N Ga N N Ga N In In N Ga N N Ga N In In N Ga N N Ga N In In N Ga N N Ga N In In N Ga N N Ga N In In N Ga N N Ga N In In N Ga N N Ga N In In N Ga N N Ga N In O O Gd Nb O O O O Nb Gd O O O O Gd Nb O O O O Nb Gd O O O O Gd Nb O O O O Nb Gd O O O O Gd Nb O O O O Nb Gd O O O O Gd Nb O O O O Nb Gd O O O O Gd Nb O O O O Nb Gd O O O O Gd Nb O O O O Nb Gd O O O O Gd Nb O O O O Nb Gd O O", "substrate_atoms": 96, "positions_from_the_learned_potential_A": [[-6.68, 5.25, 7.01], [-6.68, 3.22, 6.78], [-5.01, 2.71, 7.62], [-5.01, 0.78, 7.82], [-5.01, 3.5, 9.47], [-5.01, 5.43, 9.65], [-6.68, 0.57, 10.5], [-6.68, 2.74, 10.54], [-6.68, 5.45, 12.58], [-6.68, 3.28, 12.65], [-5.01, 2.72, 13.55], [-5.01, 0.77, 13.65], [-5.01, 3.5, 15.33], [-5.01, 5.44, 15.43], [-6.68, 0.55, 16.34], [-6.68, 2.72, 16.4], [-6.68, 5.45, 18.43], [-6.68, 3.28, 18.49], [-5.01, 2.72, 19.4], [-5.01, 0.77, 19.5], [-5.01, 3.5, 21.18], [-5.01, 5.44, 21.28], [-6.68, 0.55, 22.19], [-6.68, 2.72, 22.25], [-6.68, 0.03, 24.32], [-6.68, 3.3, 24.32], [-5.03, 2.76, 25.25], [-5.01, 0.82, 25.42], [-5.03, 3.59, 27.03], [-4.97, 0.08, 27.27], [-6.71, 0.58, 28.19], [-6.67, 2.74, 28.1], [-3.34, 5.25, 7.01], [-3.34, 3.22, 6.78], [-1.67, 2.71, 7.62], [-1.67, 0.78, 7.82], [-1.67, 3.5, 9.47], [-1.67, 5.43, 9.65], [-3.34, 0.57, 10.5], [-3.34, 2.74, 10.54], [-3.34, 5.45, 12.58], [-3.34, 3.28, 12.65], [-1.67, 2.72, 13.55], [-1.67, 0.77, 13.65], [-1.67, 3.5, 15.33], [-1.67, 5.44, 15.43], [-3.34, 0.55, 16.34], [-3.34, 2.72, 16.4], [-3.34, 5.45, 18.43], [-3.34, 3.28, 18.49], [-1.67, 2.72, 19.4], [-1.67, 0.77, 19.5], [-1.67, 3.5, 21.18], [-1.67, 5.44, 21.28], [-3.34, 0.55, 22.19], [-3.34, 2.72, 22.25], [-3.38, 0.02, 24.28], [-3.37, 3.3, 24.32], [-1.68, 2.72, 25.14], [-1.67, 0.79, 25.26], [-1.66, 3.5, 26.89], [-1.68, 5.43, 27.03], [-3.21, 0.61, 28.11], [-3.33, 2.71, 27.9], [-0.0, 5.25, 7.01], [-10.02, 3.22, 6.78], [-8.35, 2.71, 7.62], [-8.35, 0.78, 7.82], [-8.35, 3.5, 9.47], [-8.35, 5.43, 9.65], [-10.02, 0.57, 10.5], [-10.02, 2.74, 10.54], [0.0, 5.45, 12.58], [0.0, 3.28, 12.65], [-8.35, 2.72, 13.55], [-8.35, 0.77, 13.65], [-8.35, 3.5, 15.33], [-8.35, 5.44, 15.43], [0.0, 0.55, 16.34], [0.0, 2.72, 16.4], [0.0, 5.45, 18.43], [0.0, 3.28, 18.49], [-8.35, 2.72, 19.4], [-8.35, 0.77, 19.5], [-8.35, 3.5, 21.18], [-8.35, 5.44, 21.28], [0.0, 0.55, 22.19], [0.0, 2.72, 22.25], [-9.99, 5.45, 24.28], [-10.0, 3.28, 24.31], [-8.32, 2.71, 25.22], [-8.36, 0.77, 25.42], [-8.33, 3.48, 26.99], [-8.38, 5.41, 27.26], [-0.1, 0.42, 28.08], [-0.02, 2.55, 27.8], [-5.06, 4.78, 50.82], [-2.86, 1.52, 50.82], [-1.45, 3.15, 49.85], [-3.96, 0.42, 49.84], [-2.88, 4.55, 48.95], [-5.03, 1.75, 48.95], [-2.47, 1.79, 48.14], [-0.43, 4.51, 48.14], [-1.45, 0.43, 47.3], [-3.95, 3.15, 47.12], [-0.19, 1.3, 46.24], [-2.7, 4.99, 46.24], [-2.72, 2.28, 45.36], [-0.17, 4.01, 45.36], [-3.95, 0.42, 44.46], [-1.45, 3.15, 44.3], [-0.44, 1.81, 43.41], [-2.45, 4.48, 43.41], [-4.95, 4.49, 42.67], [-2.95, 1.81, 42.67], [-3.95, 3.15, 41.78], [-1.45, 0.42, 41.62], [-2.68, 4.01, 40.73], [-5.23, 2.28, 40.72], [-5.23, 5.01, 39.83], [-2.67, 1.28, 39.82], [-1.45, 3.15, 38.93], [-3.95, 0.42, 38.77], [-2.95, 4.54, 37.88], [-4.95, 1.76, 37.88], [-2.45, 1.76, 37.14], [-0.44, 4.54, 37.14], [-1.45, 0.42, 36.25], [-3.95, 3.15, 36.09], [-0.17, 1.28, 35.19], [-2.72, 5.01, 35.19], [-2.71, 2.19, 34.36], [-0.2, 4.14, 34.38], [-3.94, 0.39, 33.41], [-1.46, 3.17, 33.41], [-0.26, 2.1, 32.48], [-2.6, 4.24, 32.39], [-5.06, 4.53, 31.66], [-2.89, 1.52, 31.56], [-3.98, 3.03, 31.03], [-1.55, 0.32, 30.13], [-2.84, 3.79, 29.77], [-5.2, 2.27, 29.85], [-0.05, 4.78, 50.82], [-7.87, 1.52, 50.82], [-6.46, 3.15, 49.85], [-8.97, 0.42, 49.84], [-7.89, 4.55, 48.95], [-0.02, 1.75, 48.95], [-7.48, 1.79, 48.14], [-5.44, 4.51, 48.14], [-6.46, 0.43, 47.3], [-8.96, 3.15, 47.12], [-5.2, 1.3, 46.24], [-7.72, 4.99, 46.24], [-7.73, 2.28, 45.36], [-5.18, 4.01, 45.36], [-8.96, 0.42, 44.46], [-6.46, 3.15, 44.3], [-5.46, 1.81, 43.41], [-7.46, 4.48, 43.41], [-9.96, 4.49, 42.67], [-7.96, 1.81, 42.67], [-8.96, 3.15, 41.78], [-6.46, 0.42, 41.62], [-7.69, 4.01, 40.73], [-0.21, 2.28, 40.72], [-0.21, 5.01, 39.83], [-7.69, 1.28, 39.82], [-6.46, 3.15, 38.93], [-8.96, 0.42, 38.77], [-7.96, 4.54, 37.88], [-9.96, 1.76, 37.88], [-7.46, 1.76, 37.14], [-5.46, 4.54, 37.14], [-6.46, 0.42, 36.25], [-8.96, 3.15, 36.09], [-5.18, 1.28, 35.19], [-7.73, 5.01, 35.19], [-7.71, 2.25, 34.33], [-5.21, 4.05, 34.35], [-8.98, 0.46, 33.4], [-6.46, 3.16, 33.32], [-5.34, 1.9, 32.45], [-7.61, 4.37, 32.41], [-10.02, 4.78, 31.52], [-7.91, 1.69, 31.61], [-9.0, 3.21, 31.02], [-6.53, 0.35, 30.53], [-7.71, 3.85, 29.81], [-0.28, 2.47, 29.92]], "relaxed_positions_A": [[-6.68, 5.25, 7.01], [-6.68, 3.22, 6.78], [-5.01, 2.71, 7.62], [-5.01, 0.78, 7.82], [-5.01, 3.5, 9.47], [-5.01, 5.43, 9.65], [-6.68, 0.57, 10.5], [-6.68, 2.74, 10.54], [-6.68, 5.45, 12.58], [-6.68, 3.28, 12.65], [-5.01, 2.72, 13.55], [-5.01, 0.77, 13.65], [-5.01, 3.5, 15.33], [-5.01, 5.44, 15.43], [-6.68, 0.55, 16.34], [-6.68, 2.72, 16.4], [-6.68, 5.45, 18.43], [-6.68, 3.28, 18.49], [-5.01, 2.72, 19.4], [-5.01, 0.77, 19.5], [-5.01, 3.5, 21.18], [-5.01, 5.44, 21.28], [-6.68, 0.55, 22.19], [-6.68, 2.72, 22.25], [-6.68, 0.03, 24.32], [-6.68, 3.3, 24.33], [-5.03, 2.75, 25.26], [-5.01, 0.81, 25.43], [-5.03, 3.58, 27.04], [-4.97, 0.07, 27.27], [-6.71, 0.57, 28.19], [-6.67, 2.73, 28.1], [-3.34, 5.25, 7.01], [-3.34, 3.22, 6.78], [-1.67, 2.71, 7.62], [-1.67, 0.78, 7.82], [-1.67, 3.5, 9.47], [-1.67, 5.43, 9.65], [-3.34, 0.57, 10.5], [-3.34, 2.74, 10.54], [-3.34, 5.45, 12.58], [-3.34, 3.28, 12.65], [-1.67, 2.72, 13.55], [-1.67, 0.77, 13.65], [-1.67, 3.5, 15.33], [-1.67, 5.44, 15.43], [-3.34, 0.55, 16.34], [-3.34, 2.72, 16.4], [-3.34, 5.45, 18.43], [-3.34, 3.28, 18.49], [-1.67, 2.72, 19.4], [-1.67, 0.77, 19.5], [-1.67, 3.5, 21.18], [-1.67, 5.44, 21.28], [-3.34, 0.55, 22.19], [-3.34, 2.72, 22.25], [-3.38, 0.02, 24.28], [-3.37, 3.3, 24.32], [-1.68, 2.72, 25.15], [-1.67, 0.78, 25.28], [-1.66, 3.49, 26.9], [-1.68, 5.42, 27.04], [-3.21, 0.59, 28.13], [-3.33, 2.69, 27.91], [-0.0, 5.25, 7.01], [-10.02, 3.22, 6.78], [-8.35, 2.71, 7.62], [-8.35, 0.78, 7.82], [-8.35, 3.5, 9.47], [-8.35, 5.43, 9.65], [-10.02, 0.57, 10.5], [-10.02, 2.74, 10.54], [0.0, 5.45, 12.58], [0.0, 3.28, 12.65], [-8.35, 2.72, 13.55], [-8.35, 0.77, 13.65], [-8.35, 3.5, 15.33], [-8.35, 5.44, 15.43], [0.0, 0.55, 16.34], [0.0, 2.72, 16.4], [0.0, 5.45, 18.43], [0.0, 3.28, 18.49], [-8.35, 2.72, 19.4], [-8.35, 0.77, 19.5], [-8.35, 3.5, 21.18], [-8.35, 5.44, 21.28], [0.0, 0.55, 22.19], [0.0, 2.72, 22.25], [-9.99, 5.45, 24.28], [-10.0, 3.28, 24.32], [-8.33, 2.71, 25.22], [-8.35, 0.77, 25.42], [-8.33, 3.48, 27.0], [-8.37, 5.41, 27.26], [-0.09, 0.41, 28.1], [-0.01, 2.54, 27.8], [-5.08, 4.78, 50.9], [-2.87, 1.52, 50.9], [-1.47, 3.15, 49.94], [-3.97, 0.42, 49.92], [-2.9, 4.55, 49.04], [-5.05, 1.75, 49.03], [-2.48, 1.79, 48.23], [-0.45, 4.51, 48.22], [-1.47, 0.43, 47.38], [-3.97, 3.15, 47.21], [-0.21, 1.3, 46.32], [-2.72, 4.99, 46.32], [-2.74, 2.28, 45.45], [-0.19, 4.01, 45.44], [-3.97, 0.42, 44.55], [-1.46, 3.15, 44.39], [-0.46, 1.81, 43.5], [-2.46, 4.48, 43.5], [-4.97, 4.49, 42.76], [-2.97, 1.81, 42.76], [-3.97, 3.15, 41.87], [-1.46, 0.42, 41.7], [-2.69, 4.01, 40.81], [-5.24, 2.28, 40.81], [-5.24, 5.01, 39.91], [-2.69, 1.28, 39.91], [-1.46, 3.15, 39.02], [-3.97, 0.42, 38.86], [-2.97, 4.54, 37.96], [-4.97, 1.76, 37.96], [-2.46, 1.76, 37.22], [-0.46, 4.54, 37.22], [-1.46, 0.42, 36.33], [-3.97, 3.15, 36.17], [-0.19, 1.28, 35.28], [-2.74, 5.01, 35.28], [-2.7, 2.18, 34.43], [-0.24, 4.14, 34.45], [-3.95, 0.37, 33.46], [-1.47, 3.16, 33.45], [-0.28, 2.1, 32.52], [-2.59, 4.24, 32.42], [-5.06, 4.51, 31.71], [-2.88, 1.53, 31.62], [-3.98, 3.02, 31.06], [-1.56, 0.3, 30.13], [-2.86, 3.77, 29.79], [-5.2, 2.27, 29.87], [-0.07, 4.78, 50.9], [-7.89, 1.52, 50.9], [-6.48, 3.15, 49.94], [-8.99, 0.42, 49.92], [-7.91, 4.55, 49.04], [-0.04, 1.75, 49.03], [-7.5, 1.79, 48.23], [-5.46, 4.51, 48.22], [-6.48, 0.43, 47.38], [-8.98, 3.15, 47.21], [-5.22, 1.3, 46.32], [-7.73, 4.99, 46.32], [-7.75, 2.28, 45.45], [-5.2, 4.01, 45.44], [-8.98, 0.42, 44.55], [-6.48, 3.15, 44.39], [-5.47, 1.81, 43.5], [-7.48, 4.48, 43.5], [-9.98, 4.49, 42.76], [-7.98, 1.81, 42.76], [-8.98, 3.15, 41.87], [-6.48, 0.42, 41.7], [-7.71, 4.01, 40.81], [-0.23, 2.28, 40.81], [-0.23, 5.01, 39.91], [-7.7, 1.28, 39.91], [-6.48, 3.15, 39.02], [-8.98, 0.42, 38.86], [-7.98, 4.54, 37.96], [-9.98, 1.76, 37.96], [-7.48, 1.76, 37.22], [-5.47, 4.54, 37.22], [-6.48, 0.42, 36.33], [-8.98, 3.15, 36.17], [-5.2, 1.28, 35.28], [-7.75, 5.01, 35.28], [-7.7, 2.25, 34.41], [-5.25, 4.05, 34.41], [-8.99, 0.46, 33.45], [-6.47, 3.14, 33.35], [-5.35, 1.89, 32.48], [-7.6, 4.37, 32.45], [-10.02, 4.78, 31.58], [-7.91, 1.72, 31.68], [-9.0, 3.22, 31.04], [-6.53, 0.35, 30.56], [-7.72, 3.83, 29.83], [-0.27, 2.51, 29.93]], "largest_force_eV_per_A": 0.012}, "notes_on_the_results": {"known_limit": "Under InGaN₂(010), the ordered cell's planes have unlike shares of its two mixed elements, where a random alloy's are alike. So the bare levels and the values there belong to that ordering and ending, and needn't be the alloy's. Where our DFT code holds a lanthanide's 4f shell in the core, it uses pslibrary's PAW files with an added f projector. That projector was set by agreement with VASP, so a repeat in VASP isn't wholly independent."}, "run_times": ["structure search with the learned potential PET-MAD and D3 (192 atoms): 333 s on 16 vCPUs (AMD EPYC).", "r²SCAN+rVV10 potentials and edges of a bulk crystal in our DFT code (8 atoms): 4 s on 16 vCPUs (AMD EPYC).", "HSE06 band edges of a bulk crystal in our DFT code (8 atoms): 22 s on 16 vCPUs (AMD EPYC).", "r²SCAN+rVV10 potentials and edges of a bulk crystal in our DFT code (12 atoms): 18 s on 16 vCPUs (AMD EPYC).", "HSE06 band edges of a bulk crystal in our DFT code (12 atoms): 48 s on 16 vCPUs (AMD EPYC).", "r²SCAN+rVV10 relaxation of a slab in our DFT code, 3 runs (96 to 192 atoms): 881 to 3,726 s each on 16 vCPUs (AMD EPYC, Intel Xeon).", "r²SCAN+rVV10 single point of a slab in our DFT code, 3 runs (96 to 192 atoms): 65 to 765 s each on 16 vCPUs (AMD EPYC).", "r²SCAN+rVV10 relaxation of a slab in our DFT code, 2 runs (96 atoms): 93 to 106 s each on 16 vCPUs (AMD EPYC).", "r²SCAN+rVV10 single point of a slab in our DFT code, 2 runs (96 atoms): 45 to 49 s each on 16 vCPUs (AMD EPYC)."]}